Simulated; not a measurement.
{"formula": "LiPd3Al", "space_group": "Cmcm", "property": "Bader charges", "method": {"name": "r²SCAN, with Bader's analysis of the density", "program": "our DFT code", "known_error": "In our tests on over 100 crystals, our DFT code's and VASP's mean charges of an element differed by 0.01 e in the median, and by about 0.3 e at most, in perchlorates, where our DFT code's match a calculation with all the electrons."}, "notes": ["Sites are numbered by element in the order of the structure's list, and are given only where an element's atoms differ by 0.05 e or more.", "A Bader charge is not an oxidation state: in a salt it's usually smaller, and in an alloy it also counts how the atoms share the space.", "Our own script averages the atoms' charges, and gives any maximum of the density on a bond between two like atoms of a non-metal or metalloid to those atoms.", "Electrons between the atoms, as in an electride, count as an atom's unless the density has a maximum there."], "structure": {"cell": {"a": 4.111, "b": 16.123, "c": 4.118}, "sites": [["Li", "4c", 0, 0.1516, 0.25], ["Pd", "4c", 0, 0.5607, 0.25], ["Pd", "4c", 0, 0.7498, 0.25], ["Pd", "4c", 0, 0.9392, 0.25], ["Al", "4c", 0, 0.3481, 0.25]], "relaxed_in": "r²SCAN", "starting_structure": "a guess, made by putting other elements into another crystal's structure, and relaxing or resizing it with learned potentials"}, "values": {"mean_charges_e": {"Li": 0.84, "Pd": -0.9, "Al": 1.87}, "charges_of_unlike_sites_e": {"Pd1": -0.75, "Pd2": -1.21, "Pd3": -0.75}, "mean_basin_volumes_Å3": {"Li": 2.9, "Pd": 19.7, "Al": 6.3}}, "ground_state": {"method": "r²SCAN", "program": "our DFT code", "energy_above_hull_meV_per_atom": 0, "magnetic_order": "none"}, "run_times": {"this_property": ["Our DFT code, r²SCAN single point with Bader charges (10 atoms, 630 k-points): 22 s on 4 vCPUs (AMD EPYC)."]}}